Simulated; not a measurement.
{"title": "Br dissolved in CoAl, between its sites and at its vacancies", "series": ["Br in intermetallic compounds, at vacancies", "Br in intermetallic compounds, between the sites", "Light impurities in CoAl, at Al vacancies", "Light impurities in CoAl, at Co vacancies", "Light impurities in CoAl, between the sites"], "method": "Plane-wave PAW DFT in VASP 6.6.1, in a neutral periodic cell of the ideal crystal, of fixed size, with no spin–orbit coupling. The supercells have no spin, though PBEsol tested the guest's main structures for a moment. The learned potentials PET-MAD-S 1.6 and PET-OMat-S 1.0 proposed structures and shaped the optimiser's steps, and give none of the values. r²SCAN relaxed them with quicker settings: a coarse 2×2×2 k-mesh, a smearing of 0.2 eV, a cutoff of 400 eV, and softer PAW datasets, some with fewer semicore shells. Those also gave the guest's force constants, by central differences with the host held still. Its final energies are single points at 500 eV, with the recommended or harder datasets, on a 5×5×5 mesh in the coarse mesh's density (Harris's energy), extrapolated from a smearing of 0.1 eV to none. For those each structure was given any symmetry that it had within 0.1 Å, and stretched to those datasets' lattice, which was relaxed at 800 eV. r²SCAN+rVV10, PBEsol and RPBE gave single points at those structures on the coarse mesh, stretched to each one's own lattice (for r²SCAN+rVV10 only to first order, by the pressure), and take r²SCAN's correction for the mesh and its force constants. Each relaxed its own gases and elements.", "search": "Each potential relaxed the guest from starts all over the crystal and within 2.8 Å of each vacancy, and shook the lowest forms. Forms with a neighbour of another element in the vacancy, and the guest at that neighbour's site, were also sought. r²SCAN screened the unlike low ones by single points, and relaxed the likeliest. A lower form can be missed, and the guest meets no other defect or guest. Twenty random cases were searched again, harder and from another seed but with the same potentials. They gave no lower interstitial, and one trap that was 0.04 eV lower. ", "definitions": "A solution energy is that of putting one guest atom in the crystal, in the lowest form found, and is positive where that costs energy. It's static unless it has the zero-point energies, of the guest and the gas alone. At a vacancy the guest may take the empty site or lie beside it, and the removed atom joins its own pure element (face-centred cubic Al; hexagonal close-packed Co), so those energies are lower in a crystal that is poor in that element, and the sites are not for one equilibrium. A binding energy is that gained when an interstitial guest meets a vacancy that is already there. A solubility is the guests per host atom in equilibrium with 1 bar of each named gas, for an ideal gas and guests that don't meet. Above about −2 it only says how far the guest's activity must fall for the solution to be dilute, and any compound that the guest forms with the host would cap it. Values at a temperature count the guest's own harmonic vibrations and its equivalent places, but not the host's vibrations, expansion, melting or changes of phase, which can be worth a decade or two. A relaxation volume is the defect's swelling of the crystal at a fixed shape: the rise in the cell's pressure times its volume, over the bulk modulus for an even scaling of the perfect crystal. A free crystal's can differ much where the crystal is anisotropic or its atoms shift under pressure, and a small one even in sign. The strain energy is roughly what the even swelling would release, and hasn't been taken off.", "known_errors": "We found no sound measurement for this sort of guest and host, so these values are unchecked. In tests, a still finer mesh moved solution and binding energies by up to 0.07 eV (6%) in eight cases, harder datasets at 600 eV by up to 0.04 eV (1%) in six, and a self-consistent density moved five solution energies by up to 0.03 eV (1%). Seventeen metals' vacancies were within 3% of a second program's. The fine mesh's own correction can be 0.6 eV (20 to 60%), so the other methods, which borrow it, aren't wholly independent. The cell's size wasn't tested. Relaxation volumes come from the coarse mesh, and were up to 12% off for five interstitials, and probably about 20% for copper's vacancy, though one doubtful test gave 50%.", "doubts": ["In tests with spin in another program, r²SCAN gave this crystal moments, alone or around a vacancy, which are probably an error of that functional. These runs leave them out.", "Some of these results are doubtful; see the notes after them."], "host": {"name": "CoAl", "structure": "CsCl type", "space_group": "Pm-3m (221)", "r²SCAN lattice constants, Å": [2.822, 2.822, 2.822], "r²SCAN bulk modulus, under a uniform stretch with no relaxation, GPa": 198, "supercell": "108 sites, about 12 Å or more from their images", "formation energy, eV per atom": {"r²SCAN": -0.57, "r²SCAN+rVV10": -0.56, "PBEsol": -0.63, "RPBE": -0.58}, "r²SCAN mean Bader charges, e": {"Co": -2.05, "Al": 2.05}}, "forms": {"as an interstitial": {"solution energy, eV": {"from Br₂ gas": {"static": {"r²SCAN": 10.53, "r²SCAN+rVV10": 10.4, "PBEsol": 9.23, "RPBE": 9.47}, "with zero-point energies": {"r²SCAN": 10.57, "r²SCAN+rVV10": 10.44, "PBEsol": 9.27, "RPBE": 9.51}}, "from HBr, leaving H₂": {"static": {"r²SCAN": 11.07, "r²SCAN+rVV10": 10.93, "PBEsol": 9.76, "RPBE": 9.95}, "with zero-point energies": {"r²SCAN": 11.09, "r²SCAN+rVV10": 10.96, "PBEsol": 9.78, "RPBE": 9.97}}}, "agreement": "r²SCAN, r²SCAN+rVV10, PBEsol and RPBE put the static solution energy from Br₂ gas from 9.23 to 10.53 eV, a spread of 12% of r²SCAN's value.", "log₁₀ of the solubility in this form": {"under Br₂": {"100 °C": {"r²SCAN": -147.2, "r²SCAN+rVV10": -145.5, "PBEsol": -129.7, "RPBE": -132.9}, "400 °C": {"r²SCAN": -83.6, "r²SCAN+rVV10": -82.7, "PBEsol": -73.9, "RPBE": -75.7}, "800 °C": {"r²SCAN": -54.1, "r²SCAN+rVV10": -53.5, "PBEsol": -48.0, "RPBE": -49.1}}, "under HBr and H₂": {"100 °C": {"r²SCAN": -154.9, "r²SCAN+rVV10": -153.1, "PBEsol": -137.2, "RPBE": -139.8}, "400 °C": {"r²SCAN": -88.1, "r²SCAN+rVV10": -87.1, "PBEsol": -78.3, "RPBE": -79.7}, "800 °C": {"r²SCAN": -57.0, "r²SCAN+rVV10": -56.4, "PBEsol": -50.9, "RPBE": -51.8}}}, "r²SCAN's lowest form": {"form": "The guest lies 1.51 Å from the nearest site, which is one of Al.", "guest's nearest atoms' distances, Å": {"Co": [2.09, 2.09, 2.44, 2.44], "Al": [2.15, 2.15]}, "guest's Bader charge, e": -1.09, "guest's Bader volume, Å³": 16.1, "quanta of the guest's vibrations, meV": [30, 37, 40], "relaxation volume, Å³": 32.1, "strain energy of the fixed cell, eV": 0.53, "atoms around the guest (x y z from it, Å)": "Co -1.01 0.00 1.83; Co -1.01 0.00 -1.83; Al 0.73 2.02 0.00; Al 0.73 -2.02 0.00; Co 1.97 0.00 -1.43; Co 1.97 0.00 1.43; Al -2.32 -1.43 0.00; Al -2.32 1.43 0.00; Al 0.55 -1.46 2.87; Al 0.55 1.46 -2.87; Al 0.55 -1.46 -2.87; Al 0.55 1.46 2.87; Co -0.89 -2.86 -1.45; Co -0.89 -2.86 1.45; Co -0.89 2.86 -1.45; Co -0.89 2.86 1.45"}}, "at the Al vacancy": {"lone vacancy's formation energy, eV": {"r²SCAN": 3.24, "r²SCAN+rVV10": 3.32, "PBEsol": 3.2, "RPBE": 2.81}, "solution energy, with the making of the vacancy, eV": {"from Br₂ gas": {"static": {"r²SCAN": 6.18, "r²SCAN+rVV10": 5.96, "PBEsol": 4.89, "RPBE": 5.52}, "with zero-point energies": {"r²SCAN": 6.19, "r²SCAN+rVV10": 5.97, "PBEsol": 4.9, "RPBE": 5.53}}, "from HBr, leaving H₂": {"static": {"r²SCAN": 6.72, "r²SCAN+rVV10": 6.5, "PBEsol": 5.42, "RPBE": 5.99}, "with zero-point energies": {"r²SCAN": 6.71, "r²SCAN+rVV10": 6.49, "PBEsol": 5.41, "RPBE": 5.99}}}, "binding energy, eV": {"static": {"r²SCAN": 7.58, "r²SCAN+rVV10": 7.75, "PBEsol": 7.53, "RPBE": 6.76}, "with zero-point energies": {"r²SCAN": 7.62, "r²SCAN+rVV10": 7.79, "PBEsol": 7.57, "RPBE": 6.79}}, "agreement": "r²SCAN, r²SCAN+rVV10, PBEsol and RPBE put the static binding energy from 6.76 to 7.75 eV, a spread of 13% of r²SCAN's value.", "log₁₀ of the vacancies per host atom that would trap half of the guests": {"100 °C": {"r²SCAN": -103.1, "r²SCAN+rVV10": -105.4, "PBEsol": -102.5, "RPBE": -92.0}, "400 °C": {"r²SCAN": -57.4, "r²SCAN+rVV10": -58.7, "PBEsol": -57.1, "RPBE": -51.3}, "800 °C": {"r²SCAN": -36.3, "r²SCAN+rVV10": -37.1, "PBEsol": -36.0, "RPBE": -32.4}}, "in r²SCAN": {"form": "The guest is on a site of Al, 0.0 Å from its centre.", "guest's nearest atoms' distances, Å": {"Co": [2.47, 2.47, 2.47, 2.47, 2.47, 2.47, 2.47, 2.47], "Al": [2.89, 2.89, 2.89, 2.89, 2.89, 2.89]}, "guest's Bader charge, e": -0.49, "guest's Bader volume, Å³": 15.2, "quanta of the guest's vibrations, meV": [12, 12, 12], "relaxation volume, Å³": 7.8, "strain energy of the fixed cell, eV": 0.03, "atoms around the guest (x y z from it, Å)": "Co 1.43 -1.43 -1.43; Co -1.43 1.43 -1.43; Co 1.43 1.43 1.43; Co -1.43 -1.43 -1.43; Co 1.43 -1.43 1.43; Co -1.43 1.43 1.43; Co -1.43 -1.43 1.43; Co 1.43 1.43 -1.43; Al 0.00 -2.89 0.00; Al 0.00 0.00 2.89; Al -2.89 0.00 0.00; Al 0.00 0.00 -2.89; Al 2.89 0.00 0.00; Al 0.00 2.89 0.00"}}, "at the Co vacancy": {"lone vacancy's formation energy, eV": {"r²SCAN": 1.02, "r²SCAN+rVV10": 1.07, "PBEsol": 1.1, "RPBE": 0.94}, "solution energy, with the making of the vacancy, eV": {"from Br₂ gas": {"static": {"r²SCAN": 6.16, "r²SCAN+rVV10": 5.96, "PBEsol": 5.18, "RPBE": 5.66}, "with zero-point energies": {"r²SCAN": 6.18, "r²SCAN+rVV10": 5.98, "PBEsol": 5.2, "RPBE": 5.67}}, "from HBr, leaving H₂": {"static": {"r²SCAN": 6.7, "r²SCAN+rVV10": 6.5, "PBEsol": 5.71, "RPBE": 6.13}, "with zero-point energies": {"r²SCAN": 6.7, "r²SCAN+rVV10": 6.5, "PBEsol": 5.71, "RPBE": 6.14}}}, "binding energy, eV": {"static": {"r²SCAN": 5.39, "r²SCAN+rVV10": 5.51, "PBEsol": 5.15, "RPBE": 4.75}, "with zero-point energies": {"r²SCAN": 5.41, "r²SCAN+rVV10": 5.53, "PBEsol": 5.17, "RPBE": 4.78}}, "agreement": "r²SCAN, r²SCAN+rVV10, PBEsol and RPBE put the static binding energy from 4.75 to 5.51 eV, a spread of 14% of r²SCAN's value.", "log₁₀ of the vacancies per host atom that would trap half of the guests": {"100 °C": {"r²SCAN": -72.9, "r²SCAN+rVV10": -74.5, "PBEsol": -69.6, "RPBE": -64.3}, "400 °C": {"r²SCAN": -40.4, "r²SCAN+rVV10": -41.3, "PBEsol": -38.6, "RPBE": -35.6}, "800 °C": {"r²SCAN": -25.4, "r²SCAN+rVV10": -25.9, "PBEsol": -24.2, "RPBE": -22.4}}, "in r²SCAN": {"form": "The guest is on a site of Co, 0.0 Å from its centre.", "guest's nearest atoms' distances, Å": {"Al": [2.58, 2.58, 2.58, 2.58, 2.58, 2.58, 2.58, 2.58], "Co": [2.86, 2.86, 2.86, 2.86, 2.86, 2.86]}, "guest's Bader charge, e": -1.25, "guest's Bader volume, Å³": 19.0, "quanta of the guest's vibrations, meV": [19, 19, 19], "relaxation volume, Å³": 13.7, "strain energy of the fixed cell, eV": 0.1, "atoms around the guest (x y z from it, Å)": "Al -1.49 1.49 1.49; Al 1.49 -1.49 1.49; Al -1.49 -1.49 -1.49; Al -1.49 -1.49 1.49; Al 1.49 1.49 -1.49; Al 1.49 1.49 1.49; Al -1.49 1.49 -1.49; Al 1.49 -1.49 -1.49; Co 0.00 0.00 2.86; Co -2.86 0.00 0.00; Co 0.00 -2.86 0.00; Co 0.00 2.86 0.00; Co 0.00 0.00 -2.86; Co 2.86 0.00 0.00"}}}, "notes_on_the_results": {"doubts": ["The fixed cell holds 0.53 eV of strain with the lowest interstitial, and in a larger one its energy would probably be lower by half of that or more."]}, "run_times": ["a perfect crystal, relaxed in r²SCAN in VASP, 4 runs (1 to 2 atoms): 50 to 189 s each on 32 vCPUs (AMD EPYC, Intel Xeon).", "a perfect crystal, relaxed in PBEsol in VASP, 3 runs (1 to 2 atoms): 21 to 140 s each on 32 vCPUs (AMD EPYC).", "a perfect crystal, relaxed in RPBE in VASP, 3 runs (1 to 2 atoms): 27 to 172 s each on 32 vCPUs (AMD EPYC).", "a perfect crystal, relaxed in r²SCAN+rVV10 in VASP, 3 runs (1 to 2 atoms): 52 to 237 s each on 32 vCPUs (AMD EPYC).", "a reference gas, relaxed in r²SCAN in VASP, with its vibrations, 3 runs (2 atoms): 171 to 225 s each on 16 vCPUs (AMD EPYC).", "a reference gas, relaxed in PBEsol in VASP, with its vibrations, 3 runs (2 atoms): 78 to 195 s each on 16 vCPUs (AMD EPYC).", "a reference gas, relaxed in RPBE in VASP, with its vibrations, 3 runs (2 atoms): 80 to 177 s each on 16 vCPUs (AMD EPYC).", "a reference gas, relaxed in r²SCAN+rVV10 in VASP, with its vibrations, 3 runs (2 atoms): 389 to 766 s each on 16 vCPUs (AMD EPYC).", "single points in r²SCAN and r²SCAN+rVV10 in VASP, with Bader charges by critic2, and r²SCAN's levels on the fine mesh, 7 runs (107 to 109 atoms): 1,360 to 3,915 s each on 32 vCPUs (AMD EPYC, Intel Xeon).", "a PBEsol single point in VASP, on the coarse mesh, 7 runs (107 to 109 atoms): 536 to 696 s each on 16 vCPUs (AMD EPYC, Intel Xeon).", "a RPBE single point in VASP, on the coarse mesh, 7 runs (107 to 109 atoms): 557 to 956 s each on 16 vCPUs (AMD EPYC, Intel Xeon).", "a search for forms and paths with the learned potential PET-MAD-S 1.6, which only proposes structures (109 atoms): 697 s on 8 vCPUs (Intel Xeon).", "a search for forms and paths with the learned potential PET-OMat-S 1.0, which only proposes structures (109 atoms): 515 s on 8 vCPUs (AMD EPYC).", "the choice of the next runs, with any further paths from the learned potential PET-MAD-S 1.6, 3 runs: 2 to 3 s each on 4 vCPUs (AMD EPYC).", "a r²SCAN single point in VASP, to screen a proposed structure, 9 runs (107 to 109 atoms): 656 to 1,456 s each on 16 vCPUs (AMD EPYC, Intel Xeon).", "a r²SCAN relaxation in VASP, with the guest's force constants, 4 runs (108 to 109 atoms): 1,662 to 5,729 s each on 32 vCPUs (AMD EPYC, Intel Xeon).", "a r²SCAN search for a saddle in VASP, with the guest's force constants and a descent to its ends (109 atoms): 6,444 s on 32 vCPUs (AMD EPYC).", "PBEsol single points in VASP, with and without spin, 4 runs (108 to 109 atoms): 1,711 to 4,718 s each on 16 vCPUs (AMD EPYC).", "a search for single sites' forms with the learned potential PET-MAD-S 1.6, which only proposes structures, 2 runs (107 atoms): 185 to 326 s each on 4 vCPUs (AMD EPYC).", "a search for single sites' forms with the learned potential PET-OMat-S 1.0, which only proposes structures, 2 runs (107 atoms): 152 to 244 s each on 4 vCPUs (AMD EPYC).", "a r²SCAN relaxation in VASP, 3 runs (107 atoms): 760 to 1,330 s each on 32 vCPUs (AMD EPYC).", "a search for the guest's forms at a vacancy with the learned potential PET-MAD-S 1.6, which only proposes structures, 4 runs (108 atoms): 136 to 259 s each on 8 vCPUs (AMD EPYC, Intel Xeon).", "a search for the guest's forms at a vacancy with the learned potential PET-OMat-S 1.0, which only proposes structures, 2 runs (108 atoms): 110 to 139 s each on 8 vCPUs (AMD EPYC)."]}